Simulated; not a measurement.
{"material": "Fd-3m Ge(100) on F-43m ErNiSb(100)", "family": "junctions of semiconductors and insulators", "design": {"substrate": "ErNiSb", "film": "Ge", "fit": 1}, "method": "One abrupt interface between two stoichiometric slabs in vacuum, at 0 K, with the film strained to the substrate. Indices are on the axes of each space group's standard setting. Each crystal was relaxed beforehand in r²SCAN+rVV10 in VASP. The learned potential PET-MAD ranked its faces and endings, and with D3 chose the arrangement, and but for magnetic metals and some other magnets set the film's thinning and inner displacements and each slab's far face, which DFT holds as they are. r²SCAN+rVV10 in our DFT code (PAW, 480 eV, dipole correction) relaxed up to 6 Å on each side of the interface, and the same atoms of each slab alone, for up to three pairs of endings. The values are those of the pair with the highest work of separation less the cost of its two cuts, which is the potential's less what the bare slabs gain in DFT. Band edges are those of the unstrained bulk crystals in HSE06, plus any spin–orbit shift from r²SCAN in VASP, lined up by the atoms' potentials in each slab's middle, and followed to the interface along any field there.", "check_against_measurements": {"summary": "The valence offsets were compared with published measurements on 103 pairs, whatever face was measured, and the conduction offsets on 40, many of them derived from measured gaps. They were 0.91 and 0.93 eV off (root mean square). Half of the valence offsets were within 0.38 eV, but 19 missed by over 1 eV, and the worst by 3.9 eV. Sorted afterwards, those with a face that is said to be made neutral by a partly filled plane, or with a warning of a field, did no better than predicting no change, and those with a gap of over 6 eV were about 1.2 eV off. The work and the dipole are unchecked. About a fifth of the library was added after this comparison: most of its magnets, ordered alloys and semimetals, every crystal of over 24 atoms, and those with Pr, Nd or a noble gas.", "properties": {"valence offset": {"bar": "missed, with a mean error in a change of 0.92 eV, against a bar of 0.35 and 1.76 for predicting no change", "least_change_taken_as_resolved": "0.95 eV"}, "conduction offset": {"bar": "missed, with a mean error in a change of 0.70 eV, against a bar of 0.35 and 1.42 for predicting no change", "least_change_taken_as_resolved": "0.95 eV"}}}, "known_limit": "Where our DFT code holds a lanthanide's 4f shell in the core, it uses pslibrary's PAW files with an added f projector. That projector was set by agreement with VASP, so a repeat in VASP isn't wholly independent. Our DFT code often warns that a k-mesh, which is shifted off Γ, lacks the crystal's symmetry. For 107 bulk crystals with that warning, the HSE06 gaps were within 0.1 eV of VASP's. Its effect on the slabs is untested.", "warnings": ["The 4f electrons of Er are held in the core, as for a trivalent atom, by pslibrary's PAW files with an added f projector that was set by agreement with VASP.", "Nothing tests how far the two crystals would react in time, or whether this interface could be grown. Other faces, endings or oxygen contents can give very different values."], "caution": "Some of these results are doubtful; see the notes after them.", "substrate": {"formula": "ErNiSb", "space_group": "F-43m", "lattice_lengths_A": [6.252, 6.252, 6.252], "face": "(100)", "cells_in_the_ending": 2, "outer_planes_before_relaxing": "Ni, Er₂Sb₂ at 1.6 Å", "on_the_relaxed_bare_face": "each element's outermost atom lies at a depth of 0.0 Å for Ni, 1.1 Å for Sb and 1.2 Å for Er", "hse06_gap_eV": 0.4, "r2scan_rvv10_gap_without_spin_orbit_coupling_eV": 0.38, "spin_orbit_coupling_included": true, "bare_ionisation_energy_eV": 3.87, "bare_electron_affinity_eV": 3.47}, "film": {"formula": "Ge", "space_group": "Fd-3m", "lattice_lengths_A": [5.658, 5.658, 5.658], "face": "(100)", "cells_in_the_ending": 1, "outer_planes_before_relaxing": "Ge, Ge at 1.4 Å, Ge at 2.8 Å", "note": "The lattice lengths are the unstrained crystal's, and the bare levels the strained film's.", "hse06_gap_eV": 0.67, "r2scan_rvv10_gap_without_spin_orbit_coupling_eV": 0.44, "spin_orbit_coupling_included": true, "bare_ionisation_energy_eV": 4.44, "bare_electron_affinity_eV": 3.77}, "fit": "5 cells of Ge(100) on 4 of ErNiSb(100), with [031] along [01-1], in 78.2 Å² and 186 atoms; the film is strained by −1.2% and −1.2% in the plane and +1.2% along its normal", "values": {"valence_offset_eV": 0.16, "conduction_offset_eV": 0.44, "work_of_separation_J_per_m2": 1.83, "shortest_distance_across_A": 2.22, "interface_dipole_eV": 0.73, "alignment": "staggered (type II), with the lower conduction edge in ErNiSb and the higher valence edge in Ge"}, "standard_errors": {}, "definitions": {"valence_offset_eV": "The film's valence edge less the substrate's.", "conduction_offset_eV": "The film's conduction edge less the substrate's.", "work_of_separation_J_per_m2": "The energy to part the interface into two relaxed slabs, with the film still strained.", "shortest_distance_across_A": "The shortest distance between an atom of the substrate and one of the film.", "interface_dipole_eV": "How far joining raises the film's levels against the substrate's, from where a common vacuum level puts them."}, "search": ["the learned potential PET-MAD, with D3's dispersion, relaxed 32 placings, and has a work of separation of 1.90 J/m² for this one", "ErNiSb(100) is made neutral by a partly filled outer plane, and ends, before relaxing and in 2 cells of its face, in Ni, Er₂Sb₂ at 1.6 Å", "Ge ends, before relaxing and in one cell of its face, in Ge, Ge at 1.4 Å, Ge at 2.8 Å", "the far face of Ge, away from the interface, is capped with hydrogen, which the count of atoms includes", "the potential has no spin, and was given Y in place of Er"], "other_endings": [], "bonding": "shortest distance across 2.22 Å (Ge–Ni, the film's atom first); contacts within 1.17 times their covalent radii and 0.7 Å of both atoms' shortest: Ge–Ni 6.4 per nm² at 2.22–2.48 Å, Ge–Er 5.1 per nm² at 2.97–3.20 Å", "structure": {"cell_A": [[0.0, 8.841, 0.0], [-8.841, 0.0, 0.0], [0.0, 0.0, 61.44]], "symbols": "Ni Er Sb Er Sb Ni Ni Er Sb Er Sb Ni Ni Er Sb Er Sb Ni Ni Er Sb Er Sb Ni Ni Er Sb Er Sb Ni Ni Er Sb Er Sb Ni Ni Er Sb Er Sb Ni Ni Er Sb Er Sb Ni Ni Er Sb Er Sb Ni Ni Er Sb Er Sb Ni Ni Er Sb Er Sb Ni Ni Er Sb Er Sb Ni Ni Er Sb Er Sb Ni Ni Er Sb Er Sb Ni Ni Er Sb Er Sb Ni Ni Er Sb Er Sb Ni Ge Ge Ge Ge Ge Ge Ge Ge Ge Ge Ge Ge Ge Ge Ge Ge H H Ge Ge Ge Ge Ge Ge Ge Ge Ge Ge Ge Ge Ge Ge Ge Ge H H Ge Ge Ge Ge Ge Ge Ge Ge Ge Ge Ge Ge Ge Ge Ge Ge H H Ge Ge Ge Ge Ge Ge Ge Ge Ge Ge Ge Ge Ge Ge Ge Ge H H Ge Ge Ge Ge Ge Ge Ge Ge Ge Ge Ge Ge Ge Ge Ge Ge H H", "substrate_atoms": 96, "positions_from_the_learned_potential_A": [[-8.84, 6.63, 6.57], [-2.3, 6.63, 7.78], [-0.0, 4.43, 7.75], [-2.13, 2.21, 7.78], [-0.0, 8.83, 7.75], [-2.21, 4.42, 9.36], [-6.63, 4.42, 9.36], [-4.42, 4.41, 10.93], [-2.2, 2.21, 10.93], [-0.0, 4.43, 10.93], [-2.22, 6.63, 10.93], [-0.0, 6.63, 12.52], [0.0, 2.21, 12.52], [-6.63, 2.21, 14.08], [-0.0, 4.42, 14.08], [-2.21, 2.21, 14.08], [-8.84, 0.0, 14.08], [-2.21, 4.42, 15.64], [-6.63, 4.42, 15.64], [-0.0, 0.0, 17.21], [-2.21, 2.21, 17.21], [0.0, 4.42, 17.21], [-6.63, 2.21, 17.21], [-0.0, 6.63, 18.77], [0.0, 2.21, 18.77], [-2.21, 6.63, 20.33], [-8.84, 4.42, 20.33], [-2.21, 2.21, 20.33], [-4.42, 4.42, 20.33], [-2.21, 4.42, 21.89], [-6.63, 4.42, 21.89], [-0.0, 0.0, 23.46], [-2.21, 2.21, 23.46], [0.0, 4.42, 23.46], [-6.63, 2.21, 23.46], [-8.84, 6.63, 25.02], [-8.84, 2.21, 25.02], [-6.64, 2.22, 26.57], [-0.0, 4.45, 26.64], [-6.62, 6.63, 26.6], [-0.0, 8.81, 26.64], [-2.23, 4.42, 28.19], [-6.59, 4.45, 28.19], [-0.01, 8.64, 29.85], [-2.08, 2.2, 29.61], [-8.83, 4.64, 29.84], [-2.37, 6.61, 29.79], [-0.01, 2.23, 30.99], [-4.42, 2.21, 6.57], [-6.72, 2.21, 7.78], [-4.42, 0.01, 7.75], [-6.55, 6.63, 7.78], [-4.42, 4.41, 7.75], [-6.63, 0.0, 9.36], [-2.21, 0.0, 9.36], [-0.0, 8.84, 10.93], [-6.63, 6.63, 10.93], [-4.42, 0.01, 10.93], [-6.64, 2.21, 10.93], [-4.42, 2.21, 12.52], [-4.42, 6.63, 12.52], [-2.21, 6.63, 14.08], [-4.42, 0.0, 14.08], [-6.63, 6.63, 14.08], [-4.42, 4.42, 14.08], [-6.63, 0.0, 15.64], [-2.21, 0.0, 15.64], [-4.42, 4.42, 17.21], [-6.63, 6.63, 17.21], [-4.42, 0.0, 17.21], [-2.21, 6.63, 17.21], [-4.42, 2.21, 18.77], [-4.42, 6.63, 18.77], [-6.63, 2.21, 20.33], [-4.42, 0.0, 20.33], [-6.63, 6.63, 20.33], [-8.84, 0.0, 20.33], [-6.63, 0.0, 21.89], [-2.21, 0.0, 21.89], [-4.42, 4.42, 23.46], [-6.63, 6.63, 23.46], [-4.42, 0.0, 23.46], [-2.21, 6.63, 23.46], [-4.42, 2.21, 25.02], [-4.42, 6.63, 25.02], [-2.23, 6.62, 26.6], [-4.43, 0.01, 26.64], [-2.21, 2.2, 26.56], [-4.42, 4.41, 26.66], [-6.63, 0.01, 28.18], [-2.23, 8.82, 28.17], [-4.43, 4.16, 30.01], [-6.47, 6.65, 29.79], [-4.41, 0.25, 29.91], [-6.76, 2.23, 29.63], [-4.4, 6.71, 31.43], [-5.36, 4.04, 53.92], [-7.12, 3.15, 52.53], [-6.24, 1.38, 51.1], [-4.48, 2.27, 49.67], [-5.36, 4.04, 48.24], [-3.6, 4.92, 46.81], [-2.71, 3.15, 45.37], [-4.48, 2.27, 43.94], [-5.36, 4.04, 42.51], [-7.13, 3.15, 41.08], [-6.25, 1.38, 39.65], [-4.48, 2.27, 38.22], [-5.3, 4.08, 36.79], [-7.07, 3.19, 35.39], [-6.19, 1.42, 33.94], [-4.34, 2.04, 32.43], [-4.83, 2.98, 54.87], [-5.9, 5.11, 54.85], [-1.82, 5.81, 53.92], [-3.59, 4.92, 52.53], [-2.71, 3.15, 51.1], [-0.94, 4.04, 49.67], [-1.83, 5.8, 48.24], [-0.06, 6.69, 46.81], [-8.02, 4.92, 45.37], [-0.94, 4.04, 43.94], [-1.83, 5.8, 42.51], [-3.6, 4.92, 41.08], [-2.71, 3.15, 39.65], [-0.94, 4.04, 38.22], [-1.8, 5.81, 36.76], [-3.55, 4.96, 35.28], [-2.69, 3.1, 33.93], [-0.68, 3.56, 32.65], [-1.3, 4.75, 54.87], [-2.36, 6.87, 54.85], [-3.59, 0.51, 53.92], [-5.36, 8.46, 52.53], [-4.47, 6.69, 51.1], [-2.71, 7.57, 49.67], [-3.6, 0.5, 48.24], [-1.83, 1.38, 46.81], [-0.94, 8.46, 45.37], [-2.71, 7.57, 43.94], [-3.6, 0.5, 42.51], [-5.36, 8.46, 41.08], [-4.48, 6.69, 39.65], [-2.71, 7.57, 38.22], [-3.65, 0.47, 36.8], [-5.43, 8.43, 35.34], [-4.51, 6.72, 33.84], [-3.12, 8.38, 32.52], [-3.07, 8.29, 54.87], [-4.13, 1.57, 54.85], [-0.05, 2.27, 53.92], [-1.82, 1.38, 52.53], [-0.94, 8.46, 51.1], [-8.01, 0.5, 49.67], [-0.06, 2.27, 48.24], [-7.13, 3.15, 46.81], [-6.25, 1.38, 45.37], [-8.02, 0.5, 43.94], [-0.06, 2.27, 42.51], [-1.83, 1.38, 41.08], [-0.94, 8.46, 39.65], [-8.02, 0.5, 38.22], [-0.03, 2.28, 36.8], [-1.85, 1.38, 35.45], [-1.04, 8.52, 33.9], [-8.19, 0.92, 32.67], [-8.37, 1.22, 54.87], [-0.59, 3.34, 54.85], [-7.13, 7.58, 53.92], [-0.05, 6.69, 52.53], [-8.01, 4.92, 51.1], [-6.24, 5.81, 49.67], [-7.13, 7.57, 48.24], [-5.36, 8.46, 46.81], [-4.48, 6.69, 45.37], [-6.25, 5.8, 43.94], [-7.13, 7.57, 42.51], [-0.06, 6.69, 41.08], [-8.02, 4.92, 39.65], [-6.25, 5.8, 38.22], [-7.19, 7.56, 36.77], [-0.08, 6.7, 35.25], [-7.91, 4.93, 33.86], [-5.89, 5.13, 32.4], [-6.6, 6.52, 54.87], [-7.67, 8.64, 54.85]], "relaxed_positions_A": [[-8.84, 6.63, 6.57], [-2.3, 6.63, 7.78], [-0.0, 4.43, 7.75], [-2.13, 2.21, 7.78], [-0.0, 8.83, 7.75], [-2.21, 4.42, 9.36], [-6.63, 4.42, 9.36], [-4.42, 4.41, 10.93], [-2.2, 2.21, 10.93], [-0.0, 4.43, 10.93], [-2.22, 6.63, 10.93], [0.0, 6.63, 12.52], [0.0, 2.21, 12.52], [-6.63, 2.21, 14.08], [0.0, 4.42, 14.08], [-2.21, 2.21, 14.08], [-8.84, 0.0, 14.08], [-2.21, 4.42, 15.64], [-6.63, 4.42, 15.64], [0.0, 0.0, 17.21], [-2.21, 2.21, 17.21], [0.0, 4.42, 17.21], [-6.63, 2.21, 17.21], [0.0, 6.63, 18.77], [0.0, 2.21, 18.77], [-2.21, 6.63, 20.33], [-8.84, 4.42, 20.33], [-2.21, 2.21, 20.33], [-4.42, 4.42, 20.33], [-2.21, 4.42, 21.89], [-6.63, 4.42, 21.89], [0.0, 0.0, 23.46], [-2.21, 2.21, 23.46], [0.0, 4.42, 23.46], [-6.63, 2.21, 23.46], [-8.84, 6.63, 25.02], [-8.84, 2.21, 25.02], [-6.63, 2.21, 26.55], [-0.0, 4.44, 26.61], [-6.62, 6.63, 26.58], [-0.0, 8.82, 26.61], [-2.24, 4.41, 28.15], [-6.61, 4.44, 28.15], [-0.03, 8.63, 29.78], [-2.08, 2.21, 29.56], [-8.83, 4.66, 29.78], [-2.35, 6.61, 29.73], [-0.01, 2.23, 30.89], [-4.42, 2.21, 6.57], [-6.72, 2.21, 7.78], [-4.42, 0.01, 7.75], [-6.55, 6.63, 7.78], [-4.42, 4.41, 7.75], [-6.63, 0.0, 9.36], [-2.21, 0.0, 9.36], [-0.0, 8.84, 10.93], [-6.63, 6.63, 10.93], [-4.42, 0.01, 10.93], [-6.64, 2.21, 10.93], [-4.42, 2.21, 12.52], [-4.42, 6.63, 12.52], [-2.21, 6.63, 14.08], [-4.42, 0.0, 14.08], [-6.63, 6.63, 14.08], [-4.42, 4.42, 14.08], [-6.63, 0.0, 15.64], [-2.21, 0.0, 15.64], [-4.42, 4.42, 17.21], [-6.63, 6.63, 17.21], [-4.42, 0.0, 17.21], [-2.21, 6.63, 17.21], [-4.42, 2.21, 18.77], [-4.42, 6.63, 18.77], [-6.63, 2.21, 20.33], [-4.42, 0.0, 20.33], [-6.63, 6.63, 20.33], [-8.84, 0.0, 20.33], [-6.63, 0.0, 21.89], [-2.21, 0.0, 21.89], [-4.42, 4.42, 23.46], [-6.63, 6.63, 23.46], [-4.42, 0.0, 23.46], [-2.21, 6.63, 23.46], [-4.42, 2.21, 25.02], [-4.42, 6.63, 25.02], [-2.23, 6.63, 26.58], [-4.43, 0.0, 26.62], [-2.21, 2.21, 26.54], [-4.42, 4.42, 26.63], [-6.62, 0.01, 28.15], [-2.23, 8.83, 28.14], [-4.45, 4.17, 29.91], [-6.5, 6.67, 29.73], [-4.4, 0.25, 29.85], [-6.77, 2.22, 29.57], [-4.41, 6.69, 31.3], [-5.33, 4.04, 53.81], [-7.1, 3.15, 52.42], [-6.21, 1.38, 51.0], [-4.45, 2.27, 49.56], [-5.34, 4.04, 48.13], [-3.57, 4.92, 46.7], [-2.68, 3.15, 45.27], [-4.45, 2.27, 43.84], [-5.34, 4.04, 42.41], [-7.1, 3.15, 40.98], [-6.22, 1.39, 39.55], [-4.45, 2.27, 38.11], [-5.27, 4.07, 36.69], [-7.05, 3.19, 35.3], [-6.2, 1.42, 33.85], [-4.35, 2.07, 32.32], [-4.81, 2.99, 54.77], [-5.87, 5.11, 54.75], [-1.79, 5.81, 53.81], [-3.56, 4.92, 52.42], [-2.68, 3.15, 51.0], [-0.91, 4.04, 49.56], [-1.8, 5.81, 48.13], [-0.03, 6.69, 46.7], [-7.99, 4.92, 45.27], [-0.92, 4.04, 43.84], [-1.8, 5.81, 42.41], [-3.57, 4.92, 40.98], [-2.68, 3.15, 39.55], [-0.92, 4.04, 38.11], [-1.78, 5.8, 36.68], [-3.52, 4.95, 35.21], [-2.68, 3.11, 33.83], [-0.65, 3.56, 32.57], [-1.27, 4.76, 54.77], [-2.33, 6.88, 54.75], [-3.56, 0.51, 53.81], [-5.33, 8.46, 52.42], [-4.45, 6.69, 51.0], [-2.68, 7.58, 49.56], [-3.57, 0.5, 48.13], [-1.8, 1.39, 46.7], [-0.92, 8.46, 45.27], [-2.68, 7.57, 43.84], [-3.57, 0.5, 42.41], [-5.34, 8.46, 40.98], [-4.45, 6.69, 39.55], [-2.68, 7.57, 38.11], [-3.63, 0.47, 36.7], [-5.41, 8.43, 35.25], [-4.48, 6.7, 33.78], [-3.11, 8.32, 32.42], [-3.04, 8.29, 54.77], [-4.1, 1.57, 54.75], [-0.02, 2.28, 53.81], [-1.79, 1.39, 52.42], [-0.91, 8.46, 51.0], [-7.98, 0.5, 49.56], [-0.03, 2.27, 48.13], [-7.1, 3.15, 46.7], [-6.22, 1.39, 45.27], [-7.99, 0.5, 43.84], [-0.03, 2.27, 42.41], [-1.8, 1.39, 40.98], [-0.92, 8.46, 39.55], [-7.99, 0.5, 38.11], [-0.02, 2.28, 36.69], [-1.83, 1.37, 35.32], [-1.03, 8.47, 33.81], [-8.23, 0.97, 32.61], [-8.34, 1.22, 54.77], [-0.56, 3.34, 54.75], [-7.1, 7.58, 53.81], [-0.02, 6.69, 52.42], [-7.98, 4.92, 51.0], [-6.22, 5.81, 49.56], [-7.1, 7.57, 48.13], [-5.34, 8.46, 46.7], [-4.45, 6.69, 45.27], [-6.22, 5.81, 43.84], [-7.1, 7.57, 42.41], [-0.03, 6.69, 40.98], [-7.99, 4.92, 39.55], [-6.22, 5.81, 38.11], [-7.15, 7.57, 36.69], [-0.04, 6.69, 35.2], [-7.9, 4.92, 33.79], [-5.84, 5.13, 32.35], [-6.57, 6.52, 54.77], [-7.64, 8.64, 54.75]], "largest_force_eV_per_A": 0.058}, "notes_on_the_results": {"warnings": ["The slab of ErNiSb carries a field, by which its levels are put 0.13 eV higher at the interface than in its middle. The values are less sure for that.", "ErNiSb's bare levels, and so the dipole, are those of its partly filled plane, and may be far from a real surface's. So may the line-up, where the crystals hardly bond.", "The joined cell has next to no gap in r²SCAN, so the offsets depend on how the states there are filled.", "Alone, the slab of Ge has rearranged, moving an atom of Ge by 1.2 Å. Its bare levels are that slab's, and the work is measured against it."]}, "run_times": ["structure search with the learned potential PET-MAD and D3 (186 atoms): 228 s on 16 vCPUs (AMD EPYC).", "r²SCAN+rVV10 potentials and edges of a bulk crystal in our DFT code, 2 runs (2 to 3 atoms): 3 to 5 s each on 16 vCPUs (AMD EPYC).", "HSE06 band edges of a bulk crystal in our DFT code (3 atoms): 26 s on 16 vCPUs (AMD EPYC).", "HSE06 band edges of a bulk crystal in our DFT code (2 atoms): 4 s on 16 vCPUs (AMD EPYC).", "r²SCAN+rVV10 relaxation of a slab in our DFT code, 3 runs (90 to 186 atoms): 120 to 937 s each on 16 vCPUs (AMD EPYC).", "r²SCAN+rVV10 single point of a slab in our DFT code (186 atoms): 526 s on 60 vCPUs (Intel Xeon).", "r²SCAN+rVV10 single point of a slab in our DFT code, 2 runs (90 to 96 atoms): 137 to 155 s each on 16 vCPUs (AMD EPYC)."]}